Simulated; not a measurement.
{"title": "Ordered monolayers of R–PO(OH)₂ (R = dodecyl) on bare TiN(100)", "method": "Plane-wave PAW DFT in VASP 6.6.1, at 0 K with no vibrations. rev-vdW-DF2 relaxed the structures, and r²SCAN+rVV10, optB88-vdW and BEEF-vdW are single points on those. The three vdW-DFs use VASP's recommended PAW datasets at 500 eV, and r²SCAN+rVV10 harder ones at 600 eV. The single points have real-space projectors, a dipole correction and on a metal a finer mesh of k-points than the relaxations. Smearing is Gaussian, of 0.15 eV on a metal and otherwise 0.03, and energies are extrapolated to none. At each density, rigid molecules with extended chains were packed from random starts, the learned potential PET-MAD-S with D3 relaxed and varied the best of those, and DFT relaxed the lowest few. The free molecule is the lowest of up to four conformers, with its chain extended. A second search on the potential began from the lowest arrangements of the heads and their protons that it had found with ethyl tails.", "known_errors": "This kind of calculation missed our marks against measured monolayers, each of which was compared at its measured density, or else at the one with the lowest energy per molecule. For 33 layers the change of work function was off by 0.5 to 0.6 eV (69 to 87%, by the functional), mostly too negative, which is about as poor as guessing one value. Only 8 of those were measured from a clean face, and there rev-vdW-DF2 was off by 0.4 eV (56%). The tilts of 22 were off by 23° (109%), mostly too large. The thicknesses of 13 were off by 18%, and the densities of 18 by 19%, both mostly too small. The energies are unchecked. A second, harder search of 55 random layers found a packing over 0.1 eV lower for 3 of them, by up to 0.3 eV (16%). It moved their changes of work function, which depend strongly on the packing, by about 0.14 eV (12%) on average, and by up to 1.6 eV. Finer k-points moved 16 layers' energies by at most 0.02 eV (0.3% on average). The layer is a perfect crystal with at most three molecules in its cell, on a flat face. So small a cell can space the heads unevenly, which overstates a layer's crowding. A real layer has disordered chains, domains and pinholes, and may rebuild the face, as thiolates do on Cu, Ag and Au by binding adatoms. The search started from the stated form of the head, with acidic protons free to move, so another form may be lower. No barrier to forming the layer, or to its falling apart, was calculated. The energies leave out the entropy that a gas loses on binding, and any solvent, so they don't by themselves say which density forms. ", "face": {"name": "bare TiN(100)", "made": "The slab was cut from the bulk crystal, with 4 atomic layers. The lowest 2 are held at the bulk's places. It keeps the lattice constants of r²SCAN+rVV10, and was relaxed again in each layer's own cell."}, "molecule": {"formula": "C₁₂H₂₇O₃P", "smiles": "OP(=O)(O)CCCCCCCCCCCC", "R": "dodecyl"}, "equation": "R–PO(OH)₂ → RPO₃H* + ½ H₂", "notation": "* marks what is on the face, and a negative energy is downhill from the clean face and the gas. A tilt is from the face's normal, and the thickness runs from the clean face's highest atom to each molecule's highest, both other than H, and is averaged over the cell's molecules. The change of work function is that of the vacuum level over the face, against that under the slab.", "layers": [{"molecules_per_nm²": 4.48, "area_per_molecule_Å²": 22.3, "molecules_in_the_cell": 2, "k_points": "6×6", "energy_of_the_equation_per_molecule_eV": {"rev-vdW-DF2": -4.01, "r²SCAN+rVV10": -4.38, "optB88-vdW": -4.63, "BEEF-vdW": -3.36}, "energy_per_area_in_rev-vdW-DF2_eV_per_nm²": -18.0, "change_of_work_function_eV": {"rev-vdW-DF2": 0.39, "r²SCAN+rVV10": 0.55, "optB88-vdW": 0.44, "BEEF-vdW": 0.53}, "work_function_of_the_clean_slab_eV": {"rev-vdW-DF2": 3.19, "r²SCAN+rVV10": 2.78, "optB88-vdW": 3.18, "BEEF-vdW": 3.14}, "tilt_of_each_tail_degrees": [40, 39], "thickness_Å": 15.2, "gauche_bonds_within_the_cell's_tails": 0, "each_molecule's_bonds_to_the_face_Å": ["O–Ti 2.02, O–Ti 2.11", "O–Ti 2.04, O–Ti 2.10"], "packings_relaxed_with_the_potential": 236, "DFT's_other_packings_above_it_eV_per_molecule": [0.13, 0.24]}, {"molecules_per_nm²": 3.74, "area_per_molecule_Å²": 26.8, "molecules_in_the_cell": 1, "k_points": "7×10", "energy_of_the_equation_per_molecule_eV": {"rev-vdW-DF2": -3.9, "r²SCAN+rVV10": -4.32, "optB88-vdW": -4.53, "BEEF-vdW": -3.12}, "energy_per_area_in_rev-vdW-DF2_eV_per_nm²": -14.6, "change_of_work_function_eV": {"rev-vdW-DF2": 0.46, "r²SCAN+rVV10": 0.6, "optB88-vdW": 0.51, "BEEF-vdW": 0.59}, "work_function_of_the_clean_slab_eV": {"rev-vdW-DF2": 3.2, "r²SCAN+rVV10": 2.8, "optB88-vdW": 3.2, "BEEF-vdW": 3.15}, "tilt_of_each_tail_degrees": [53], "thickness_Å": 12.6, "gauche_bonds_within_the_cell's_tails": 0, "each_molecule's_bonds_to_the_face_Å": ["O–Ti 2.03, O–Ti 2.11"], "packings_relaxed_with_the_potential": 240, "DFT's_other_packings_above_it_eV_per_molecule": [0.01, 0.13]}, {"molecules_per_nm²": 3.2, "area_per_molecule_Å²": 31.2, "molecules_in_the_cell": 2, "k_points": "5×6", "energy_of_the_equation_per_molecule_eV": {"rev-vdW-DF2": -3.91, "r²SCAN+rVV10": -4.26, "optB88-vdW": -4.5, "BEEF-vdW": -3.37}, "energy_per_area_in_rev-vdW-DF2_eV_per_nm²": -12.5, "change_of_work_function_eV": {"rev-vdW-DF2": 0.32, "r²SCAN+rVV10": 0.45, "optB88-vdW": 0.36, "BEEF-vdW": 0.44}, "work_function_of_the_clean_slab_eV": {"rev-vdW-DF2": 3.18, "r²SCAN+rVV10": 2.79, "optB88-vdW": 3.19, "BEEF-vdW": 3.14}, "tilt_of_each_tail_degrees": [56, 56], "thickness_Å": 12.0, "gauche_bonds_within_the_cell's_tails": 0, "each_molecule's_bonds_to_the_face_Å": ["O–Ti 2.04, O–Ti 2.14", "O–Ti 2.03, O–Ti 2.14"], "packings_relaxed_with_the_potential": 240, "DFT's_other_packings_above_it_eV_per_molecule": [0.14, 0.2, 0.31]}], "between_the_densities": {"molecules_per_nm²_with_the_lowest_energy_per_molecule": {"rev-vdW-DF2": 4.48, "r²SCAN+rVV10": 4.48, "optB88-vdW": 4.48, "BEEF-vdW": 3.2}, "one_density_is_within_0.05_eV_of_the_lowest_in_every_method": true, "energy_of_each_added_molecule_eV": {"from 3.20 to 3.74 per nm²": {"rev-vdW-DF2": -3.8, "r²SCAN+rVV10": -4.7, "optB88-vdW": -4.7, "BEEF-vdW": -1.6}, "from 3.74 to 4.48 per nm²": {"rev-vdW-DF2": -4.5, "r²SCAN+rVV10": -4.7, "optB88-vdW": -5.2, "BEEF-vdW": -4.5}}, "note": "An added molecule's energy is a small difference between two layers, which magnifies their errors several times."}, "structure_of_one_layer": {"molecules_per_nm²": 4.48, "cell_Å": [[5.799, 3.314, 0.0], [-3.314, 5.799, 0.0], [0.0, 0.0, 42.0]], "atoms_Å": ["Ti -0.41 2.07 1.00 held", "N 1.66 2.49 1.00 held", "Ti 1.66 2.49 3.11 held", "N 3.73 2.90 3.11 held", "Ti 3.70 2.91 5.24", "N -0.00 -0.00 5.24", "Ti 0.00 -0.00 7.22", "N 2.88 7.06 7.33", "Ti 1.24 4.56 1.00 held", "N 3.31 4.97 1.00 held", "Ti 3.31 4.97 3.11 held", "N -0.41 2.07 3.11 held", "Ti -0.41 2.10 5.22", "N 1.65 2.48 5.26", "Ti 1.65 2.48 7.39", "N -1.25 6.19 7.30", "Ti 2.90 7.04 1.00 held", "N -0.83 4.14 1.00 held", "Ti -0.83 4.14 3.11 held", "N 1.24 4.56 3.11 held", "Ti 1.24 4.56 5.24", "N 3.32 4.97 5.26", "Ti 3.31 4.98 7.37", "N 3.73 2.92 7.34", "Ti -1.24 6.21 1.00 held", "N 0.83 6.63 1.00 held", "Ti 0.83 6.63 3.11 held", "N 2.90 7.04 3.11 held", "Ti 2.89 7.02 5.23", "N -0.83 4.14 5.26", "Ti -0.82 4.14 7.40", "N -0.40 2.06 7.30", "Ti 3.73 2.90 1.00 held", "N 0.00 0.00 1.00 held", "Ti 0.00 0.00 3.11 held", "N -1.24 6.21 3.11 held", "Ti -1.22 6.21 5.22", "N 0.83 6.63 5.26", "Ti 0.81 6.63 7.38", "N 1.24 4.56 7.35", "O 4.91 7.32 9.41", "P 4.05 6.38 10.25", "O 3.51 5.15 9.46", "O 2.82 7.16 10.86", "C 4.99 5.77 11.65", "C 4.19 5.21 12.84", "C 5.05 4.22 13.64", "C 4.34 3.54 14.81", "C 5.27 2.58 15.56", "C 4.63 1.89 16.76", "C 5.59 0.97 17.51", "C 4.97 0.28 18.73", "C 5.94 -0.63 19.48", "C 5.32 -1.31 20.70", "C 6.29 -2.25 21.42", "C 5.68 -2.92 22.65", "H 1.97 7.02 10.30", "H 5.62 4.98 11.21", "H 5.68 6.57 11.96", "H 3.28 4.70 12.50", "H 3.85 6.04 13.49", "H 5.95 4.74 14.02", "H 5.41 3.44 12.94", "H 3.46 2.99 14.44", "H 3.95 4.31 15.51", "H 6.17 3.14 15.90", "H 5.64 1.82 14.85", "H 3.75 1.31 16.43", "H 4.24 2.66 17.46", "H 6.48 1.55 17.84", "H 5.98 0.20 16.82", "H 4.08 -0.30 18.41", "H 4.58 1.06 19.42", "H 6.83 -0.05 19.78", "H 6.31 -1.41 18.78", "H 4.42 -1.87 20.40", "H 4.97 -0.53 21.41", "H 6.63 -3.02 20.71", "H 7.19 -1.69 21.72", "H 6.39 -3.62 23.13", "H 4.78 -3.50 22.39", "H 5.39 -2.18 23.41", "O 3.97 0.96 9.46", "P 2.89 1.77 10.25", "O 1.68 2.19 9.41", "O 3.60 3.04 10.87", "C 2.38 0.84 11.69", "C 3.52 0.24 12.52", "C 2.96 -0.39 13.80", "C 3.97 -1.23 14.59", "C 3.34 -1.89 15.82", "C 4.29 -2.81 16.58", "C 3.63 -3.49 17.78", "C 4.56 -4.43 18.54", "C 3.89 -5.10 19.74", "C 4.82 -6.03 20.52", "C 4.15 -6.70 21.72", "C 5.09 -7.62 22.49", "H 3.54 3.87 10.27", "H 1.80 1.55 12.31", "H 1.69 0.06 11.35", "H 4.27 1.01 12.77", "H 4.05 -0.52 11.92", "H 2.09 -1.01 13.55", "H 2.56 0.42 14.46", "H 4.83 -0.60 14.89", "H 4.39 -2.01 13.92", "H 2.45 -2.46 15.50", "H 2.96 -1.10 16.50", "H 5.17 -2.23 16.92", "H 4.68 -3.58 15.89", "H 2.74 -4.05 17.44", "H 3.24 -2.71 18.47", "H 5.45 -3.87 18.88", "H 4.94 -5.21 17.85", "H 3.01 -5.66 19.40", "H 3.51 -4.32 20.42", "H 5.71 -5.47 20.86", "H 5.21 -6.82 19.84", "H 3.76 -5.92 22.40", "H 3.26 -7.27 21.37", "H 4.58 -8.11 23.34", "H 5.95 -7.07 22.89", "H 5.48 -8.42 21.84"]}, "run_times": ["rev-vdW-DF2 relaxation of a molecule in VASP, with the learned potential PET-MAD-S choosing the steps, 4 runs (43 atoms): 391 to 605 s each on 32 vCPUs (AMD EPYC, Intel Xeon).", "single points of a molecule in VASP, in rev-vdW-DF2, optB88-vdW, BEEF-vdW (43 atoms): 412 s on 32 vCPUs (AMD EPYC).", "single points of a molecule in VASP, in r²SCAN+rVV10 (43 atoms): 683 s on 32 vCPUs (AMD EPYC).", "rev-vdW-DF2 relaxation of a molecule in VASP, with the learned potential PET-MAD-S choosing the steps (2 atoms): 160 s on 8 vCPUs (AMD EPYC).", "single points of a molecule in VASP, in rev-vdW-DF2, optB88-vdW, BEEF-vdW (2 atoms): 206 s on 8 vCPUs (AMD EPYC).", "single points of a molecule in VASP, in r²SCAN+rVV10 (2 atoms): 183 s on 8 vCPUs (AMD EPYC).", "search over packings with the learned potential PET-MAD-S and D3, 12 runs (64 to 140 atoms): 311 to 1,070 s each on 32 vCPUs (AMD EPYC, Intel Xeon).", "rev-vdW-DF2 relaxation in VASP, with the learned potential PET-MAD-S choosing the steps, 13 runs (56 to 140 atoms): 2,509 to 16,443 s each on 32 vCPUs (AMD EPYC).", "rev-vdW-DF2 relaxation in VASP, with the learned potential PET-MAD-S choosing the steps, 5 runs (24 to 40 atoms): 1,308 to 7,498 s each on 16 vCPUs (AMD EPYC, Intel Xeon).", "single points in VASP, in rev-vdW-DF2, optB88-vdW, BEEF-vdW, 5 runs (56 to 140 atoms): 1,970 to 5,841 s each on 32 vCPUs (AMD EPYC, Intel Xeon).", "single points in VASP, in rev-vdW-DF2, optB88-vdW, BEEF-vdW, 3 runs (24 to 40 atoms): 1,987 to 7,409 s each on 16 vCPUs (AMD EPYC).", "single points in VASP, in r²SCAN+rVV10, 6 runs (24 to 140 atoms): 2,928 to 15,843 s each on 32 vCPUs (AMD EPYC, Intel Xeon).", "single points in VASP, in rev-vdW-DF2, with spin, 3 runs (66 to 140 atoms): 740 to 2,579 s each on 32 vCPUs (AMD EPYC).", "search over packings with the learned potential PET-MAD-S and D3, 6 runs (36 to 66 atoms): 160 to 379 s each on 16 vCPUs (AMD EPYC, Intel Xeon)."]}